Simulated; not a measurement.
{"reaction": "IrCl(CO)2 + SiH4 → IrH(SiH3)Cl(CO)2", "what": "Oxidative addition in the gas: the metal inserts into the Si–H bond of SiH4.", "about": "One reaction of two uncharged molecules in the gas. The first is a precursor for atomic layer or chemical vapour deposition, a fragment of one or the product of its earlier exchanges, and the other a co-reactant, etchant, by-product or radical that it may meet. Such reactions run where doses overlap, and are only analogues of those on a surface. The reaction was listed by rule, so the same pair may react faster in another way, and its molecules may never have been made. Each is taken as a monomer, though some, such as BH3 and many of Al's, dimerise. Formulas show which atoms are joined, and no multiple bonds.", "method": {"program": "PySCF 2.15.1, in Gaussian basis sets with density fitting. Elements beyond Kr have scalar-relativistic core potentials, and lighter ones no relativity.", "search": "The learned potential OrbMol-v2 searched each molecule's shapes, conformers and spins. It sought the path from random guesses with the bonds half made, and by drawing the free molecules together, and followed each saddle down on both sides. Isomers of one complex are taken to interconvert freely.", "structures": "The lowest few forms of each molecule and the lowest path's saddles were relaxed in ωB97X-D3(BJ), in def2-TZVP with def2-SVP on C and H. So were that path's intermediates, and the reactants' complex and the deepest one where the potential binds them by over 34 kJ/mol, in one whole spin. That functional also gave the harmonic vibrations (by finite differences), the dipoles, the Mayer bond orders and the Hirshfeld charges, whose free atoms are spherical, spin-restricted Hartree–Fock ones.", "energies": "Single points on those structures in def2-TZVPD, with no counterpoise correction. ωB97M-V is the main method, and each molecule has the spin that is lowest in it. Open shells are unrestricted, and so is a singlet saddle, pair's complex or molecule with a partly filled d shell, where ωB97X-D3(BJ) finds that lower. Those states were tested for stability only in that functional, from which the others start. The d⁰ molecules of Cr, Ru and Os were tested too, unless a doubt says otherwise, but are taken as open shells only where all four functionals prefer that by 8 kJ/mol or more, since exact exchange favours it. Other singlet molecules are restricted and untested. r²SCAN has no exact exchange, and usually puts barriers too low. Spin–orbit coupling is left out, but for the levels of free O, OH and halogen atoms, which are from separate first-order PBE0 runs in our DFT code.", "CCSD(T)": "On restricted Hartree–Fock orbitals with a frozen core, in def2-TZVPP, plus MP2's change on going to def2-QZVPP. It isn't extrapolated to a complete basis. Transition metals' outer s and p shells, and the d shells of Ga to Br and In to I, are correlated in these valence bases with no counterpoise correction, which overbinds their saddles and complexes (by up to 26 kJ/mol, or 39%, in a few tests in MP2).", "thermal_terms": "Ideal gases at 1 bar, of rigid rotors with unscaled harmonic vibrations, each in one conformer. The entropy of modes under about 100 cm⁻¹ is damped by Grimme's formula. All the methods share these terms.", "rates": "Transition-state theory from the free reactants over each saddle, with Eckart's tunnelling. That is in series with their meeting, as hard spheres 5 Å across, and with the products' parting, by detailed balance with such a meeting (or for a single product, with its falling apart at kT/h). They're forward rates, in the limit of high pressure, with any complex in a steady state. An error of 10 kJ/mol changes one eightfold at 300 °C. The shared entropies' error can be tenfold too, and isn't in the spread."}, "known_errors": ["Against measurements on small molecules, ωB97M-V missed three of our five marks. Its reaction enthalpies are off by 7 kJ/mol on average (8%) in 27 cases with no transition metal, which passed, and by 20 (24%) in 14 with one, which missed. Its 16 rates of abstraction are off threefold on average, which passed. Its 12 other rates are off twentyfold, and their changes between like cases by 106%, which missed. The worst are its only two of transition metals: Ti(NMe2)4 with NH3 is ten million times too slow, for no known reason, and Fe(CO)4 with H2, which changes spin, 20,000 times too fast. Its 20 activation energies are off by 7 kJ/mol (42%), which missed. In that order CCSD(T), which lacks that Ti case, is off by 6%, 16%, elevenfold, eightfold and 21%. Four more cases have no calculated rate. Nearly all the rates are of silanes and germanes, and none is of Mo, W, Ru, Rh or Ir, nor of an exchange between centres, a silylation, an addition to an oxo or a transfer of O.", "In 47 random cases with a rate, most of them small, a separate search from other random starts gave one over ten times higher in 1 (2%), by 300,000 times, and over ten times lower in 2.", "DFT refines only the potential's lowest saddle for a stage, unless that fails. "], "molecules": {"IrCl(CO)2": {"spin": "singlet", "charges_e": ["Ir +0.11"], "dipole_D": 1.59, "symmetry_number": 2}, "SiH4": {"spin": "singlet", "reacting_bonds": ["Si–H 1.48 Å, order 0.96"], "charges_e": ["Si +0.29"], "dipole_D": 0.0, "symmetry_number": 12}, "IrH(SiH3)Cl(CO)2": {"spin": "singlet", "reacting_bonds": ["Ir–Si 2.34 Å, order 0.97", "Ir–H 1.58 Å, order 0.75"], "charges_e": ["Ir +0.04"], "dipole_D": 2.86, "symmetry_number": 1}}, "the_parted_bond_in_the_product": "Si–H 2.26 Å, order 0.17", "reaction_enthalpy_at_298_K_kJ_mol": {"ωB97M-V": -122.3, "PW6B95-D3(BJ)": -103.4, "PBE0-D3(BJ)": -110.7, "r²SCAN-D4": -103.0, "CCSD(T)": -110.3, "range": "19.3 kJ/mol, 18% of their mean size", "signs": "agree"}, "of_which_zero_point_kJ_mol": 7.4, "reaction_entropy_at_298_K_J_mol_K": -140.1, "ωB97M-V_reaction_free_energy_at_1_bar_kJ_mol": {"100 °C": -69.5, "200 °C": -54.9, "300 °C": -40.5, "400 °C": -26.2}, "paths": [{"whole_spin": "singlet", "tries": 64, "path": "The lowest found. A lower one may exist.", "stages": [{"no_barrier": "On the potential the free reactants can fall together into the product with no barrier. ωB97X-D3(BJ) single points at 26 places on that approach, from +2 to -144 kJ/mol over those molecules in their lowest spins, show none over 4 kJ/mol, though one between two of them wouldn't show, and that functional and basis tend to bind more than ωB97M-V does."}]}], "rates": {"no_saddle": "The methods enter only by the reaction's free energy, so their agreement says nothing of the rate's error.", "°C": [100, 200, 300, 400], "log10_rate_constant_cm3_per_molecule_and_s": {"hard spheres": [-9.4, -9.3, -9.3, -9.3]}, "ωB97M-V_log10_chance_per_collision": [0.0, 0.0, 0.0, 0.0], "ωB97M-V_limited_at_300_°C_by": "the reactants' meeting, so this is only a ceiling, and the need to line up can make the real rate far lower"}, "doubts": ["A single product has to lose its energy in collisions, so at a reactor's low pressure the rate can be far lower, or the product may fall apart in another way."], "run_times": ["search over shapes, conformers and spins, with the learned potential OrbMol-v2, 3 runs (5 to 11 atoms): 13 to 34 s each on 4 vCPUs (AMD EPYC, Intel Xeon).", "ωB97X-D3(BJ) relaxations and vibrations, and single points in four functionals, in PySCF (6 atoms): 1,696 s on 16 vCPUs (AMD EPYC).", "ωB97X-D3(BJ) relaxations and vibrations, and single points in four functionals, in PySCF (5 atoms): 24 s on 4 vCPUs (AMD EPYC).", "ωB97X-D3(BJ) relaxations and vibrations, and single points in four functionals, in PySCF (11 atoms): 1,154 s on 8 vCPUs (AMD EPYC).", "search for a reaction's path, with the learned potential OrbMol-v2 (11 atoms): 242 s on 16 vCPUs (AMD EPYC).", "ωB97X-D3(BJ) single points along a path, in PySCF (11 atoms): 568 s on 8 vCPUs (AMD EPYC).", "CCSD(T) in a triple-zeta basis, and MP2 in that and a quadruple-zeta one, in PySCF (6 atoms): 553 s on 8 vCPUs (AMD EPYC).", "CCSD(T) in a triple-zeta basis, and MP2 in that and a quadruple-zeta one, in PySCF (5 atoms): 38 s on 4 vCPUs (AMD EPYC).", "CCSD(T) in a triple-zeta basis, and MP2 in that and a quadruple-zeta one, in PySCF (11 atoms): 2,388 s on 16 vCPUs (AMD EPYC)."]}